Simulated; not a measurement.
{"formula": "Ta6AlGe", "space_group": "Pm-3", "property": "Bader charges", "method": {"name": "r²SCAN, with Bader's analysis of the density", "program": "our DFT code", "known_error": "In our tests on over 100 crystals, our DFT code's and VASP's mean charges of an element differed by 0.01 e in the median, and by about 0.3 e at most, in perchlorates, where our DFT code's match a calculation with all the electrons."}, "notes": ["A Bader charge is not an oxidation state: in a salt it's usually smaller, and in an alloy it also counts how the atoms share the space.", "Our own script averages the atoms' charges, and gives any maximum of the density on a bond between two like atoms of a non-metal or metalloid to those atoms.", "Electrons between the atoms, as in an electride, count as an atom's unless the density has a maximum there.", "The values leave out spin–orbit coupling."], "values": {"mean_charges_e": {"Ta": 0.15, "Al": 0.28, "Ge": -1.19}, "mean_basin_volumes_Å3": {"Ta": 17.7, "Al": 12.6, "Ge": 18.9}}, "structure": {"cell": {"a": 5.164}, "sites": [["Ta", "6f", 0.2489, 0, 0.5], ["Al", "1a", 0, 0, 0], ["Ge", "1b", 0.5, 0.5, 0.5]], "relaxed_in": "r²SCAN", "starting_structure": "a guess, made by putting other elements into another crystal's structure, and relaxing or resizing it with learned potentials"}, "ground_state": {"method": "r²SCAN", "program": "our DFT code", "energy_above_hull_meV_per_atom": 99, "magnetic_order": "none"}, "run_times": {"this_property": ["Our DFT code, r²SCAN single point with Bader charges (8 atoms, 686 k-points): 33 s on 4 vCPUs (Intel Xeon)."]}}